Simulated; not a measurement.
{"material": "I4₁/amd Mg₂NF(001) on P-4m2 InGaAs₂(001) [zincblende (100)]", "family": "junctions of semiconductors and insulators", "design": {"substrate": "InGaAs2", "film": "Mg2NF", "fit": 1}, "method": "One abrupt interface between two stoichiometric slabs in vacuum, at 0 K, with the film strained to the substrate. Indices are on the axes of each space group's standard setting. Each crystal was relaxed beforehand in r²SCAN+rVV10 in VASP. The learned potential PET-MAD ranked its faces and endings, and with D3 chose the arrangement, and but for magnetic metals and some other magnets set the film's thinning and inner displacements and each slab's far face, which DFT holds as they are. r²SCAN+rVV10 in our DFT code (PAW, 480 eV, dipole correction) relaxed up to 6 Å on each side of the interface, and the same atoms of each slab alone, for up to three pairs of endings. The values are those of the pair with the highest work of separation less the cost of its two cuts, which is the potential's less what the bare slabs gain in DFT. A further search with PET-MAD and D3 then tried InGaAs₂(001) with endings that keep alternate atoms of a plane, as on a chessboard. Its best pair of endings was relaxed in the same way, with its next if that was within 0.5 J/m², unless the potential put them over 1.5 J/m² behind the first search's best. They're ranked against single points of the first search's leading pair on that build, whose relaxed bare film they use where they share it. In that ranking the cuts' costs are from the bare slabs' DFT energies. Any lead of under 0.4 J/m² then counts as a tie, as does one against a further pair that rests on the cost of a slab whose two faces are unlike. Band edges are those of the unstrained bulk crystals in HSE06, plus any spin–orbit shift, lined up by the atoms' potentials in each slab's middle, and followed to the interface along any field there. The spin–orbit shifts of InGaAs₂ are from r²SCAN in VASP.", "check_against_measurements": {"summary": "The valence offsets were compared with published measurements on 103 pairs, whatever face was measured, and the conduction offsets on 40, many of them derived from measured gaps. They were 0.91 and 0.93 eV off (root mean square). Half of the valence offsets were within 0.38 eV, but 19 missed by over 1 eV, and the worst by 3.9 eV. Sorted afterwards, those with a face that is said to be made neutral by a partly filled plane, or with a warning of a field, did no better than predicting no change, and those with a gap of over 6 eV were about 1.2 eV off. The work and the dipole are unchecked. About a fifth of the library was added after this comparison: most of its magnets, ordered alloys and semimetals, every crystal of over 24 atoms, and those with Pr, Nd or a noble gas.", "properties": {"valence offset": {"bar": "missed, with a mean error in a change of 0.92 eV, against a bar of 0.35 and 1.76 for predicting no change", "least_change_taken_as_resolved": "0.95 eV"}, "conduction offset": {"bar": "missed, with a mean error in a change of 0.70 eV, against a bar of 0.35 and 1.42 for predicting no change", "least_change_taken_as_resolved": "0.95 eV"}}}, "known_limit": "Our DFT code often warns that a k-mesh, which is shifted off Γ, lacks the crystal's symmetry. For 107 bulk crystals with that warning, the HSE06 gaps were within 0.1 eV of VASP's. Its effect on the slabs is untested.", "warnings": ["Under this face, InGaAs₂'s ordered cell has planes with unlike shares of In and Ga, where a random alloy's are alike. So its bare levels and the values belong to this ordering and ending, and needn't be the alloy's.", "InGaAs₂ is a small ordered cell, which stands for a crystal whose mixed atoms are usually disordered. Its gap and band edges may differ from a random one's by a few tenths of an eV.", "Nothing tests how far the two crystals would react in time, or whether this interface could be grown. Other faces, endings or oxygen contents can give very different values."], "caution": "Some of these results are doubtful; see the notes after them.", "substrate": {"formula": "InGaAs2", "space_group": "P-4m2", "lattice_lengths_A": [4.129, 4.129, 5.929], "face": "(001)", "cells_in_the_ending": 2, "outer_planes_before_relaxing": "Ga, As₂ at 1.4 Å, In₂ at 3.0 Å", "on_the_relaxed_bare_face": "each element's outermost atom lies at a depth of 0.0 Å for Ga, 0.0 Å for As and 1.7 Å for In", "hse06_gap_eV": 0.56, "r2scan_rvv10_gap_without_spin_orbit_coupling_eV": 0.33, "spin_orbit_coupling_included": true, "bare_ionisation_energy_eV": 4.89, "bare_electron_affinity_eV": 4.33}, "film": {"formula": "Mg2NF", "space_group": "I4_1/amd", "lattice_lengths_A": [4.156, 4.156, 9.986], "face": "(001)", "cells_in_the_ending": 1, "outer_planes_before_relaxing": "Mg, NF at 0.4 Å, Mg at 0.7 Å, Mg at 2.5 Å", "on_the_relaxed_bare_face": "each element's outermost atom lies at a depth of 0.0 Å for Mg, 0.1 Å for F and 0.3 Å for N", "note": "The lattice lengths are the unstrained crystal's, and the bare levels the strained film's.", "hse06_gap_eV": 3.67, "r2scan_rvv10_gap_without_spin_orbit_coupling_eV": 2.93, "spin_orbit_coupling_included": false, "bare_ionisation_energy_eV": 4.82, "bare_electron_affinity_eV": 1.15}, "fit": "2 cells of Mg₂NF(001) on 2 of InGaAs₂(001), with [1-10] along [110], in 34.1 Å² and 96 atoms; the film is strained by −0.7% and −0.7% in the plane and +0.6% along its normal", "values": {"valence_offset_eV": -1.73, "conduction_offset_eV": 1.38, "work_of_separation_J_per_m2": null, "shortest_distance_across_A": 1.99, "interface_dipole_eV": null, "alignment": "straddling (type I), with the lower conduction edge in InGaAs₂ and the higher valence edge in InGaAs₂"}, "standard_errors": {"work_of_separation_J_per_m2": null, "valence_offset_eV": 0.06, "conduction_offset_eV": 0.06, "interface_dipole_eV": null, "shortest_distance_across_A": 0.13}, "definitions": {"valence_offset_eV": "The film's valence edge less the substrate's.", "conduction_offset_eV": "The film's conduction edge less the substrate's.", "work_of_separation_J_per_m2": "The energy to part the interface into two relaxed slabs, with the film still strained.", "shortest_distance_across_A": "The shortest distance between an atom of the substrate and one of the film.", "interface_dipole_eV": "How far joining raises the film's levels against the substrate's, from where a common vacuum level puts them.", "standard_errors": "Rough allowances for tied endings, a field in a slab, charge in r²SCAN's bands or a semimetal's gap on the k-mesh. They aren't statistical, and leave out the method's own error."}, "search": ["InGaAs₂(001) is made neutral by a partly filled outer plane, and ends, before relaxing and in 2 cells of its face, in Ga, As₂ at 1.4 Å, In₂ at 3.0 Å", "Mg₂NF ends, before relaxing and in one cell of its face, in Mg, NF at 0.4 Å, Mg at 0.7 Å, Mg at 2.5 Å", "InGaAs₂'s indices are on its ordered cell's axes, and its (001) is the (100) face of its parent zincblende"], "other_endings": null, "bonding": "shortest distance across 1.99 Å (N–Ga, the film's atom first); contacts within 1.17 times their covalent radii and 0.7 Å of both atoms' shortest: N–Ga 2.9 per nm² at 1.99 Å, Mg–As 5.9 per nm² at 2.63 Å", "structure": {"cell_A": [[4.129, 4.129, 0.0], [-4.129, 4.129, 0.0], [0.0, 0.0, 56.0]], "symbols": "Ga As As In In As As Ga Ga As As In In As As Ga Ga As As In In As As Ga Ga As As In In As As Ga Mg N F Mg Mg N F Mg Mg N F Mg Mg N F Mg Mg N F Mg Mg N F Mg Mg N F Mg Mg N F Mg Mg N F Mg Mg N F Mg Mg N F Mg Mg N F Mg Mg N F Mg Mg N F Mg Mg N F Mg Mg N F Mg", "substrate_atoms": 32, "positions_from_the_learned_potential_A": [[-2.06, 6.19, 6.96], [2.06, 4.36, 6.99], [-2.07, 3.89, 6.99], [-0.0, 8.25, 8.68], [-0.0, 4.12, 8.68], [0.0, 6.19, 10.3], [-0.0, 2.06, 10.3], [2.06, 2.06, 11.65], [-2.06, 2.06, 11.65], [2.06, 4.13, 13.01], [-2.06, 4.13, 13.01], [0.0, 0.0, 14.62], [0.0, 4.13, 14.62], [0.0, 6.19, 16.22], [0.0, 2.06, 16.22], [2.06, 2.06, 17.58], [-2.06, 2.06, 17.58], [2.06, 4.13, 18.94], [-2.06, 4.13, 18.94], [0.0, 0.0, 20.54], [0.0, 4.13, 20.54], [0.0, 6.19, 22.15], [0.0, 2.06, 22.15], [2.06, 2.06, 23.51], [-2.06, 2.06, 23.51], [2.06, 4.13, 24.86], [-2.06, 4.13, 24.86], [4.13, 4.13, 26.46], [0.0, 4.13, 26.46], [-0.19, 6.19, 28.07], [0.17, 2.07, 28.07], [2.06, 6.19, 28.94], [-2.07, 2.08, 49.04], [-0.0, 2.07, 48.68], [2.06, 4.14, 49.01], [-0.0, 0.01, 48.42], [-0.0, 2.08, 46.58], [-0.0, 0.01, 46.2], [-2.07, 2.08, 46.13], [-2.07, 4.14, 45.8], [-0.0, 0.01, 44.06], [2.06, 4.14, 43.68], [-0.0, 2.08, 43.68], [-2.07, 2.08, 43.3], [2.06, 4.14, 41.54], [-2.07, 2.08, 41.17], [-0.0, 0.01, 41.16], [-0.0, 6.21, 40.79], [-2.07, 2.08, 39.03], [-0.0, 2.08, 38.66], [2.06, 4.14, 38.66], [-0.0, 0.01, 38.28], [-0.0, 2.08, 36.52], [-0.0, 0.01, 36.14], [-2.07, 2.08, 36.14], [-2.07, 4.14, 35.76], [-0.0, 0.01, 34.01], [2.06, 4.18, 33.64], [-0.0, 2.08, 33.7], [-2.07, 2.08, 33.32], [2.06, 4.11, 31.49], [-2.07, 2.07, 30.91], [-0.0, 0.01, 31.16], [-0.16, 6.21, 30.7], [2.06, 2.08, 49.04], [-0.0, 6.2, 48.68], [-2.07, 4.14, 49.01], [-0.0, 4.14, 48.42], [-0.0, 6.2, 46.58], [-0.0, 4.14, 46.2], [2.06, 2.08, 46.13], [2.06, 4.14, 45.8], [-0.0, 4.14, 44.06], [-2.07, 4.14, 43.68], [-0.0, 6.2, 43.68], [2.06, 2.08, 43.3], [-2.07, 4.14, 41.54], [2.06, 2.08, 41.17], [-0.0, 4.14, 41.16], [-0.0, 2.08, 40.79], [2.06, 2.08, 39.03], [-0.0, 6.21, 38.66], [-2.07, 4.14, 38.66], [-0.0, 4.14, 38.28], [-0.0, 6.21, 36.52], [-0.0, 4.14, 36.14], [2.06, 2.08, 36.14], [2.06, 4.14, 35.76], [-0.0, 4.14, 34.01], [-2.07, 4.1, 33.63], [-0.0, 6.21, 33.7], [2.06, 2.08, 33.31], [-2.07, 4.17, 31.49], [2.06, 2.08, 31.29], [-0.0, 4.14, 31.16], [0.15, 2.08, 30.69]], "relaxed_positions_A": [[-2.06, 6.19, 6.96], [2.06, 4.36, 6.99], [-2.07, 3.89, 6.99], [-0.0, 8.25, 8.68], [-0.0, 4.12, 8.68], [0.0, 6.19, 10.3], [-0.0, 2.06, 10.3], [2.06, 2.06, 11.65], [-2.06, 2.06, 11.65], [2.06, 4.13, 13.01], [-2.06, 4.13, 13.01], [0.0, 0.0, 14.62], [0.0, 4.13, 14.62], [0.0, 6.19, 16.22], [0.0, 2.06, 16.22], [2.06, 2.06, 17.58], [-2.06, 2.06, 17.58], [2.06, 4.13, 18.94], [-2.06, 4.13, 18.94], [0.0, 0.0, 20.54], [0.0, 4.13, 20.54], [0.0, 6.19, 22.15], [0.0, 2.06, 22.15], [2.06, 2.06, 23.51], [-2.06, 2.06, 23.51], [2.06, 4.13, 24.86], [-2.06, 4.13, 24.86], [4.13, 4.13, 26.46], [0.0, 4.13, 26.46], [-0.17, 6.19, 28.06], [0.16, 2.07, 28.06], [2.06, 6.2, 28.94], [-2.07, 2.07, 49.07], [-0.01, 2.07, 48.71], [2.06, 4.14, 49.04], [-0.01, 0.01, 48.45], [-0.0, 2.07, 46.61], [-0.0, 0.01, 46.23], [-2.07, 2.08, 46.16], [-2.07, 4.14, 45.83], [-0.0, 0.01, 44.09], [2.06, 4.14, 43.71], [-0.0, 2.07, 43.71], [-2.07, 2.08, 43.33], [2.06, 4.14, 41.58], [-2.07, 2.08, 41.2], [-0.0, 0.01, 41.2], [-0.0, 6.2, 40.82], [-2.07, 2.08, 39.06], [-0.0, 2.08, 38.69], [2.06, 4.14, 38.69], [-0.0, 0.01, 38.31], [-0.0, 2.08, 36.55], [-0.0, 0.01, 36.17], [-2.07, 2.08, 36.17], [-2.07, 4.14, 35.79], [-0.0, 0.01, 34.03], [2.06, 4.18, 33.65], [-0.0, 2.08, 33.72], [-2.07, 2.08, 33.32], [2.06, 4.11, 31.5], [-2.07, 2.07, 30.93], [-0.0, 0.01, 31.16], [-0.15, 6.2, 30.69], [2.06, 2.07, 49.07], [-0.01, 6.2, 48.71], [-2.07, 4.14, 49.04], [-0.01, 4.14, 48.45], [-0.0, 6.2, 46.61], [-0.0, 4.14, 46.23], [2.06, 2.08, 46.16], [2.06, 4.14, 45.83], [-0.0, 4.14, 44.09], [-2.07, 4.14, 43.71], [-0.0, 6.2, 43.71], [2.06, 2.08, 43.33], [-2.07, 4.14, 41.58], [2.06, 2.08, 41.2], [-0.0, 4.14, 41.2], [-0.0, 2.08, 40.82], [2.06, 2.08, 39.06], [-0.0, 6.2, 38.69], [-2.07, 4.14, 38.69], [-0.0, 4.14, 38.31], [-0.0, 6.2, 36.55], [-0.0, 4.14, 36.17], [2.06, 2.08, 36.17], [2.06, 4.14, 35.79], [-0.0, 4.14, 34.03], [-2.07, 4.1, 33.65], [-0.0, 6.2, 33.72], [2.06, 2.07, 33.33], [-2.07, 4.17, 31.5], [2.06, 2.08, 31.3], [-0.0, 4.14, 31.16], [0.15, 2.07, 30.69]], "largest_force_eV_per_A": 0.046}, "notes_on_the_results": {"warnings": ["InGaAs₂'s bare levels, and so the dipole, are those of its partly filled plane, and may be far from a real surface's. So may the line-up, where the crystals hardly bond.", "Alone, the slab of InGaAs₂ has rearranged, moving an atom of Ga by 1.2 Å. Its bare levels are that slab's, and the work is measured against it.", "Another arrangement ties with the reported one, so its values could have come first."], "why_null": "Values of other_endings, work_of_separation_J_per_m2 and interface_dipole_eV that aren't known to be sound are left out."}, "run_times": ["structure search with the learned potential PET-MAD and D3 (96 atoms): 203 s on 16 vCPUs (AMD EPYC).", "r²SCAN+rVV10 potentials and edges of a bulk crystal in our DFT code, 2 runs (4 to 8 atoms): 4 to 6 s each on 16 vCPUs (AMD EPYC).", "HSE06 band edges of a bulk crystal in our DFT code, 2 runs (4 to 8 atoms): 4 to 7 s each on 16 vCPUs (AMD EPYC).", "r²SCAN+rVV10 relaxation of a slab in our DFT code, 5 runs (32 to 96 atoms): 34 to 281 s each on 16 vCPUs (AMD EPYC, Intel Xeon).", "r²SCAN+rVV10 single point of a slab in our DFT code, 5 runs (32 to 96 atoms): 14 to 229 s each on 16 vCPUs (AMD EPYC, Intel Xeon).", "structure search with the learned potential PET-MAD and D3 (96 atoms): 234 s on 16 vCPUs (AMD EPYC).", "r²SCAN+rVV10 single point of a slab in our DFT code, 7 runs (32 to 96 atoms): 37 to 317 s each on 8 vCPUs (AMD EPYC, Intel Xeon).", "potentials and band edges of a bulk crystal in our DFT code, in r²SCAN+rVV10, 2 runs (4 to 8 atoms): 5 to 23 s each on 16 vCPUs (Intel Xeon).", "r²SCAN+rVV10 relaxation of a slab in our DFT code, 4 runs (32 to 96 atoms): 60 to 456 s each on 16 vCPUs (AMD EPYC, Intel Xeon).", "energies of bare slabs, with their faces cut and relaxed, in the learned potential PET-MAD with D3, 2 runs (32 atoms): 24 to 40 s each on 4 vCPUs (AMD EPYC, Intel Xeon).", "HSE06 band edges of InGaAs₂, at listed points and over the zone, in our DFT code (4 atoms): 11 s on 16 vCPUs (Intel Xeon).", "HSE06 band edges of Mg₂NF, at listed points and over the zone, in our DFT code (8 atoms): 10 s on 16 vCPUs (AMD EPYC)."]}